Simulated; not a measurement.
{"reaction": "SiHCl3 + H → SiCl3 + H2", "what": "Abstraction in the gas: H takes H from Si.", "about": "One reaction of two uncharged molecules in the gas. The first is a precursor for atomic layer or chemical vapour deposition, a fragment of one or the product of its earlier exchanges, and the other a co-reactant, etchant, by-product or radical that it may meet. Such reactions run where doses overlap, and are only analogues of those on a surface. The reaction was listed by rule, so the same pair may react faster in another way, and its molecules may never have been made. Each is taken as a monomer, though some, such as BH3 and many of Al's, dimerise. Formulas show which atoms are joined, and no multiple bonds.", "method": {"program": "PySCF 2.15.1, in Gaussian basis sets with density fitting. Elements beyond Kr have scalar-relativistic core potentials, and lighter ones no relativity.", "search": "The learned potential OrbMol-v2 searched each molecule's shapes, conformers and spins. It sought the path from random guesses with the bonds half made, and by drawing the free molecules together, and followed each saddle down on both sides. Isomers of one complex are taken to interconvert freely.", "structures": "The lowest few forms of each molecule and the lowest path's saddles were relaxed in ωB97X-D3(BJ), in def2-TZVP with def2-SVP on C and H. So were that path's intermediates, and the reactants' complex and the deepest one where the potential binds them by over 34 kJ/mol, in one whole spin. That functional also gave the harmonic vibrations (by finite differences), the dipoles, the Mayer bond orders and the Hirshfeld charges, whose free atoms are spherical, spin-restricted Hartree–Fock ones.", "energies": "Single points on those structures in def2-TZVPD, with no counterpoise correction. ωB97M-V is the main method, and each molecule has the spin that is lowest in it. Open shells are unrestricted, and so is a singlet saddle, pair's complex or molecule with a partly filled d shell, where ωB97X-D3(BJ) finds that lower. Those states were tested for stability only in that functional, from which the others start. The d⁰ molecules of Cr, Ru and Os were tested too, unless a doubt says otherwise, but are taken as open shells only where all four functionals prefer that by 8 kJ/mol or more, since exact exchange favours it. Other singlet molecules are restricted and untested. r²SCAN has no exact exchange, and usually puts barriers too low. Spin–orbit coupling is left out, but for the levels of free O, OH and halogen atoms, which are from separate first-order PBE0 runs in our DFT code.", "CCSD(T)": "On restricted Hartree–Fock orbitals with a frozen core, in def2-TZVPP, plus MP2's change on going to def2-QZVPP. It isn't extrapolated to a complete basis. Transition metals' outer s and p shells, and the d shells of Ga to Br and In to I, are correlated in these valence bases with no counterpoise correction, which overbinds their saddles and complexes (by up to 26 kJ/mol, or 39%, in a few tests in MP2).", "thermal_terms": "Ideal gases at 1 bar, of rigid rotors with unscaled harmonic vibrations, each in one conformer. The entropy of modes under about 100 cm⁻¹ is damped by Grimme's formula. All the methods share these terms.", "rates": "Transition-state theory from the free reactants over each saddle, with Eckart's tunnelling. That is in series with their meeting, as hard spheres 5 Å across, and with the products' parting, by detailed balance with such a meeting (or for a single product, with its falling apart at kT/h). They're forward rates, in the limit of high pressure, with any complex in a steady state. An error of 10 kJ/mol changes one eightfold at 300 °C. The shared entropies' error can be tenfold too, and isn't in the spread."}, "known_errors": ["Against measurements on small molecules, ωB97M-V missed three of our five marks. Its reaction enthalpies are off by 7 kJ/mol on average (8%) in 27 cases with no transition metal, which passed, and by 20 (24%) in 14 with one, which missed. Its 16 rates of abstraction are off threefold on average, which passed. Its 12 other rates are off twentyfold, and their changes between like cases by 106%, which missed. The worst are its only two of transition metals: Ti(NMe2)4 with NH3 is ten million times too slow, for no known reason, and Fe(CO)4 with H2, which changes spin, 20,000 times too fast. Its 20 activation energies are off by 7 kJ/mol (42%), which missed. In that order CCSD(T), which lacks that Ti case, is off by 6%, 16%, elevenfold, eightfold and 21%. Four more cases have no calculated rate. Nearly all the rates are of silanes and germanes, and none is of Mo, W, Ru, Rh or Ir, nor of an exchange between centres, a silylation, an addition to an oxo or a transfer of O.", "In 47 random cases with a rate, most of them small, a separate search from other random starts gave one over ten times higher in 1 (2%), by 300,000 times, and over ten times lower in 2.", "DFT refines only the potential's lowest saddle for a stage, unless that fails. "], "molecules": {"SiHCl3": {"spin": "singlet", "reacting_bonds": ["Si–H 1.47 Å, order 0.94"], "charges_e": ["Si +0.35"], "dipole_D": 0.83, "symmetry_number": 3}, "H": {"spin": "doublet", "dipole_D": 0.0, "symmetry_number": 1}, "SiCl3": {"spin": "doublet", "dipole_D": 0.59, "symmetry_number": 3}, "H2": {"spin": "singlet", "reacting_bonds": ["H–H 0.76 Å, order 1.00"], "dipole_D": 0.0, "symmetry_number": 2}}, "reaction_enthalpy_at_298_K_kJ_mol": {"ωB97M-V": -42.9, "PW6B95-D3(BJ)": -55.0, "PBE0-D3(BJ)": -50.3, "r²SCAN-D4": -63.9, "CCSD(T)": -46.1, "range": "21.0 kJ/mol, 41% of their mean size", "signs": "agree"}, "of_which_zero_point_kJ_mol": 2.1, "reaction_entropy_at_298_K_J_mol_K": 21.6, "ωB97M-V_reaction_free_energy_at_1_bar_kJ_mol": {"100 °C": -51.0, "200 °C": -53.1, "300 °C": -55.3, "400 °C": -57.4}, "paths": [{"whole_spin": "doublet", "tries": 240, "path": "The lowest found. A lower one may exist.", "stages": [{"saddle_between": "the reactants' complex and the products' complex, by descents in DFT", "imaginary_mode_cm-1": "1088i", "enthalpy_over_the_free_reactants_at_298_K_kJ_mol": {"ωB97M-V": 14.4, "PW6B95-D3(BJ)": 4.5, "PBE0-D3(BJ)": -0.1, "r²SCAN-D4": -12.3, "CCSD(T)": 16.2, "range": "28.5 kJ/mol, 300% of their mean size", "signs": "differ"}, "of_which_zero_point_kJ_mol": -3.6, "entropy_at_298_K_J_mol_K": -86.8, "parting": ["Si–H 1.57 Å, order 0.75"], "forming": ["H–H 1.19 Å, order 0.18"], "charge_on_the_first_reactants_atoms_e": 0.0, "spin_on_them": 0.36, "structure_Å": "Cl 0.00 0.00 0.00; Si 1.41 0.92 1.14; H 2.72 1.07 0.31; Cl 0.74 2.75 1.69; Cl 1.78 -0.19 2.79; H 3.72 1.19 -0.32"}]}], "rates": {"°C": [100, 200, 300, 400], "log10_rate_constant_cm3_per_molecule_and_s": {"ωB97M-V": [-12.6, -12.2, -11.8, -11.5], "PW6B95-D3(BJ)": [-11.3, -11.1, -10.9, -10.8], "PBE0-D3(BJ)": [-10.8, -10.7, -10.6, -10.5], "r²SCAN-D4": [-9.3, -9.5, -9.6, -9.6], "CCSD(T)": [-12.9, -12.4, -12.0, -11.7], "range": [3.6, 2.9, 2.4, 2.1]}, "ωB97M-V_log10_chance_per_collision": [-4.0, -3.6, -3.2, -3.0], "ωB97M-V_limited_at_300_°C_by": "a saddle", "ωB97M-V_tunnelling_factor_at_the_highest_saddle": [2.1, 1.6, 1.4, 1.3]}, "run_times": ["search over shapes, conformers and spins, with the learned potential OrbMol-v2, 3 runs (2 to 5 atoms): 12 to 15 s each on 4 vCPUs (AMD EPYC, Intel Xeon).", "ωB97X-D3(BJ) relaxations and vibrations, and single points in four functionals, in PySCF (5 atoms): 83 s on 8 vCPUs (Intel Xeon).", "ωB97X-D3(BJ) relaxations and vibrations, and single points in four functionals, in PySCF, 3 runs (1 to 4 atoms): 3 to 217 s each on 4 vCPUs (AMD EPYC).", "search for a reaction's path, with the learned potential OrbMol-v2, 2 runs (6 atoms): 113 to 125 s each on 16 vCPUs (AMD EPYC, Intel Xeon).", "ωB97X-D3(BJ) saddle search and vibrations, and single points in four functionals, in PySCF (6 atoms): 311 s on 8 vCPUs (AMD EPYC).", "CCSD(T) in a triple-zeta basis, and MP2 in that and a quadruple-zeta one, in PySCF, 2 runs (4 to 6 atoms): 302 to 491 s each on 8 vCPUs (AMD EPYC, Intel Xeon).", "CCSD(T) in a triple-zeta basis, and MP2 in that and a quadruple-zeta one, in PySCF, 3 runs (1 to 5 atoms): 2 to 143 s each on 4 vCPUs (AMD EPYC)."]}